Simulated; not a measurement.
{"reaction": "Si(CH3)2(OH)2 + H2O → Si(CH3)(OH)3 + CH4", "what": "Protolysis in the gas: the OH of H2O takes the place of CH3 on Si, and that leaves with its H.", "about": "One reaction of two uncharged molecules in the gas. The first is a precursor for atomic layer or chemical vapour deposition, a fragment of one or the product of its earlier exchanges, and the other a co-reactant, etchant, by-product or radical that it may meet. Such reactions run where doses overlap, and are only analogues of those on a surface. The reaction was listed by rule, so the same pair may react faster in another way, and its molecules may never have been made. Each is taken as a monomer, though some, such as BH3 and many of Al's, dimerise. Formulas show which atoms are joined, and no multiple bonds.", "method": {"program": "PySCF 2.15.1, in Gaussian basis sets with density fitting. Elements beyond Kr have scalar-relativistic core potentials, and lighter ones no relativity.", "search": "The learned potential OrbMol-v2 searched each molecule's shapes, conformers and spins. It sought the path from random guesses with the bonds half made, and by drawing the free molecules together, and followed each saddle down on both sides. Isomers of one complex are taken to interconvert freely.", "structures": "The lowest few forms of each molecule and the lowest path's saddles were relaxed in ωB97X-D3(BJ), in def2-TZVP with def2-SVP on C and H. So were that path's intermediates, and the reactants' complex and the deepest one where the potential binds them by over 34 kJ/mol, in one whole spin. That functional also gave the harmonic vibrations (by finite differences), the dipoles, the Mayer bond orders and the Hirshfeld charges, whose free atoms are spherical, spin-restricted Hartree–Fock ones.", "energies": "Single points on those structures in def2-TZVPD, with no counterpoise correction. ωB97M-V is the main method, and each molecule has the spin that is lowest in it. Open shells are unrestricted, and so is a singlet saddle, pair's complex or molecule with a partly filled d shell, where ωB97X-D3(BJ) finds that lower. Those states were tested for stability only in that functional, from which the others start. The d⁰ molecules of Cr, Ru and Os were tested too, unless a doubt says otherwise, but are taken as open shells only where all four functionals prefer that by 8 kJ/mol or more, since exact exchange favours it. Other singlet molecules are restricted and untested. r²SCAN has no exact exchange, and usually puts barriers too low. Spin–orbit coupling is left out, but for the levels of free O, OH and halogen atoms, which are from separate first-order PBE0 runs in our DFT code.", "CCSD(T)": "On restricted Hartree–Fock orbitals with a frozen core, in def2-TZVPP, plus MP2's change on going to def2-QZVPP. It isn't extrapolated to a complete basis. Transition metals' outer s and p shells, and the d shells of Ga to Br and In to I, are correlated in these valence bases with no counterpoise correction, which overbinds their saddles and complexes (by up to 26 kJ/mol, or 39%, in a few tests in MP2).", "thermal_terms": "Ideal gases at 1 bar, of rigid rotors with unscaled harmonic vibrations, each in one conformer. The entropy of modes under about 100 cm⁻¹ is damped by Grimme's formula. All the methods share these terms.", "rates": "Transition-state theory from the free reactants over each saddle, with Eckart's tunnelling. That is in series with their meeting, as hard spheres 5 Å across, and with the products' parting, by detailed balance with such a meeting (or for a single product, with its falling apart at kT/h). They're forward rates, in the limit of high pressure, with any complex in a steady state. An error of 10 kJ/mol changes one eightfold at 300 °C. The shared entropies' error can be tenfold too, and isn't in the spread."}, "known_errors": ["Against measurements on small molecules, ωB97M-V missed three of our five marks. Its reaction enthalpies are off by 7 kJ/mol on average (8%) in 27 cases with no transition metal, which passed, and by 20 (24%) in 14 with one, which missed. Its 16 rates of abstraction are off threefold on average, which passed. Its 12 other rates are off twentyfold, and their changes between like cases by 106%, which missed. The worst are its only two of transition metals: Ti(NMe2)4 with NH3 is ten million times too slow, for no known reason, and Fe(CO)4 with H2, which changes spin, 20,000 times too fast. Its 20 activation energies are off by 7 kJ/mol (42%), which missed. In that order CCSD(T), which lacks that Ti case, is off by 6%, 16%, elevenfold, eightfold and 21%. Four more cases have no calculated rate. Nearly all the rates are of silanes and germanes, and none is of Mo, W, Ru, Rh or Ir, nor of an exchange between centres, a silylation, an addition to an oxo or a transfer of O.", "In 47 random cases with a rate, most of them small, a separate search from other random starts gave one over ten times higher in 1 (2%), by 300,000 times, and over ten times lower in 2.", "DFT refines only the potential's lowest saddle for a stage, unless that fails. "], "molecules": {"Si(CH3)2(OH)2": {"spin": "singlet", "reacting_bonds": ["Si–C 1.86 Å, order 1.13"], "charges_e": ["Si +0.48"], "dipole_D": 0.25, "symmetry_number": 2}, "H2O": {"spin": "singlet", "reacting_bonds": ["H–O 0.96 Å, order 1.00"], "dipole_D": 2.05, "symmetry_number": 2}, "Si(CH3)(OH)3": {"spin": "singlet", "reacting_bonds": ["Si–O 1.65 Å, order 1.21"], "charges_e": ["Si +0.52"], "dipole_D": 1.45, "symmetry_number": 1}, "CH4": {"spin": "singlet", "reacting_bonds": ["H–C 1.10 Å, order 1.00"], "dipole_D": 0.0, "symmetry_number": 12}}, "reaction_enthalpy_at_298_K_kJ_mol": {"ωB97M-V": -114.7, "PW6B95-D3(BJ)": -117.1, "PBE0-D3(BJ)": -108.6, "r²SCAN-D4": -118.3, "CCSD(T)": -115.7, "range": "9.7 kJ/mol, 8% of their mean size", "signs": "agree"}, "of_which_zero_point_kJ_mol": 1.8, "reaction_entropy_at_298_K_J_mol_K": -0.8, "ωB97M-V_reaction_free_energy_at_1_bar_kJ_mol": {"100 °C": -114.3, "200 °C": -113.8, "300 °C": -113.2, "400 °C": -112.5}, "paths": [{"whole_spin": "singlet", "tries": 208, "path": "The lowest found. A lower one may exist.", "stages": [{"saddle_between": "the reactants' complex and the products' complex, by descents on the potential, whose saddle is like this one", "imaginary_mode_cm-1": "1280i", "enthalpy_over_the_free_reactants_at_298_K_kJ_mol": {"ωB97M-V": 163.1, "PW6B95-D3(BJ)": 162.5, "PBE0-D3(BJ)": 155.5, "r²SCAN-D4": 145.8, "CCSD(T)": 171.9, "range": "26.1 kJ/mol, 16% of their mean size", "signs": "agree"}, "of_which_zero_point_kJ_mol": 4.5, "entropy_at_298_K_J_mol_K": -172.1, "parting": ["Si–C 2.18 Å, order 0.61", "H–O 1.25 Å, order 0.41"], "forming": ["Si–O 1.90 Å, order 0.72", "H–C 1.36 Å, order 0.45"], "other_bonds_between_the_two": ["Si–H 1.82 Å, order 0.14"], "charge_on_the_first_reactants_atoms_e": 0.0, "structure_Å": "C 0.00 0.00 0.00; H -0.81 0.76 0.05; H -0.23 -0.63 -0.87; H 0.94 0.55 -0.16; Si 0.76 -1.62 1.24; C 2.07 -1.97 -0.08; H 2.74 -1.12 -0.26; H 1.60 -2.25 -1.04; H 2.67 -2.84 0.24; O 1.75 -1.18 2.52; H 2.69 -1.32 2.35; O -0.03 -3.06 1.12; H -0.80 -3.12 1.70; O -0.66 -0.92 2.29; H -0.47 -0.28 1.24; H -0.30 -0.50 3.07"}], "lowest_complexes_found": [{"what": "the reactants' complex", "enthalpy_over_the_free_reactants_at_298_K_kJ_mol": {"ωB97M-V": -26.6, "PW6B95-D3(BJ)": -24.4, "PBE0-D3(BJ)": -26.9, "r²SCAN-D4": -28.3, "range": "3.9 kJ/mol, 15% of their mean size", "signs": "agree"}, "entropy_at_298_K_J_mol_K": -126.5, "parting": ["Si–C 1.86 Å, order 1.14", "H–O 0.97 Å, order 0.97"], "forming": ["Si–O 3.28 Å, order 0.05", "H–C 3.36 Å, order 0.00"], "charge_on_the_first_reactants_atoms_e": -0.01}]}], "rates": {"°C": [100, 200, 300, 400], "log10_rate_constant_cm3_per_molecule_and_s": {"ωB97M-V": [-37.7, -32.9, -29.7, -27.5], "PW6B95-D3(BJ)": [-37.6, -32.8, -29.7, -27.4], "PBE0-D3(BJ)": [-36.6, -32.1, -29.0, -26.9], "r²SCAN-D4": [-35.3, -31.0, -28.2, -26.1], "CCSD(T)": [-38.9, -33.9, -30.5, -28.1], "range": [3.6, 2.9, 2.3, 2.0]}, "ωB97M-V_log10_chance_per_collision": [-28.4, -23.7, -20.6, -18.3], "ωB97M-V_limited_at_300_°C_by": "a saddle", "ωB97M-V_tunnelling_factor_at_the_highest_saddle": [3.7, 2.1, 1.6, 1.4]}, "run_times": ["search over shapes, conformers and spins, with the learned potential OrbMol-v2, 4 runs (3 to 13 atoms): 9 to 27 s each on 4 vCPUs (AMD EPYC, Intel Xeon).", "ωB97X-D3(BJ) relaxations and vibrations, and single points in four functionals, in PySCF, 2 runs (11 to 13 atoms): 154 to 194 s each on 8 vCPUs (AMD EPYC).", "ωB97X-D3(BJ) relaxations and vibrations, and single points in four functionals, in PySCF, 2 runs (3 to 5 atoms): 15 to 18 s each on 4 vCPUs (AMD EPYC).", "search for a reaction's path, with the learned potential OrbMol-v2, 2 runs (16 atoms): 451 to 465 s each on 16 vCPUs (AMD EPYC).", "ωB97X-D3(BJ) saddle search and vibrations, and single points in four functionals, in PySCF (16 atoms): 683 s on 8 vCPUs (AMD EPYC).", "ωB97X-D3(BJ) relaxation of a complex, its vibrations, and single points in four functionals, in PySCF (16 atoms): 669 s on 8 vCPUs (AMD EPYC).", "CCSD(T) in a triple-zeta basis, and MP2 in that and a quadruple-zeta one, in PySCF (16 atoms): 1,359 s on 16 vCPUs (AMD EPYC).", "CCSD(T) in a triple-zeta basis, and MP2 in that and a quadruple-zeta one, in PySCF, 2 runs (11 to 13 atoms): 257 to 772 s each on 8 vCPUs (AMD EPYC).", "CCSD(T) in a triple-zeta basis, and MP2 in that and a quadruple-zeta one, in PySCF, 2 runs (3 to 5 atoms): 5 to 7 s each on 4 vCPUs (AMD EPYC)."]}